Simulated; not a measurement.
{"formula": "RaPb5Br12", "space_group": "C2/m", "property": "orbital make-up of the electronic states", "method": {"name": "r²SCAN+rVV10, with Löwdin's projections of the states", "program": "our DFT code", "known_error": "In our tests on 61 crystals, our DFT code and VASP agreed within 0.05 eV on a centre and 1 point on a share nine times in ten, but another choice of orbitals often changes a share by 10 to 60% of itself, and typically moves a centre by 0.1 eV, or by 0.3 for an early metal's d and 0.7 for a metal's p."}, "notes": ["Our DFT code projects the states on free atoms' orbitals, made orthogonal by Löwdin's method, and our own script averages over energy, so counts and shares are approximate.", "A shell's centre is the mean energy of the middle 80% of its filled states, over all its element's atoms, and its marks are the means around their 10% and 90% points. Its count includes its share of the bonds, so a formally empty shell has one too.", "Energies are from the valence-band top, and states are counted down to −17 eV. A shell may have gaps between its marks, so its centre is a mean and needn't be a level. Weight in a distant band can pull a mark far out, and the centre too.", "The shares of the highest filled and the lowest empty state are means over any states that are degenerate with them. Those within 0.3 eV can differ, since a flatter band nearby can outweigh that state.", "The rest of the states lies in shells that aren't named, such as most elements' outer s, or in no orbital, as between the atoms. Most metals' empty p shells aren't projected on, so their neighbours' counts and shares take in part of that weight.", "The empty d shell of Ra is projected on for the shares, and not for the counts.", "The d shell of Ra is wide enough to take in part of the neighbours' states, so its weight in the filled states can be too high.", "These states are calculated without spin–orbit coupling, which would split Br 4p and Pb 6p.", "The remaining notes are on the crystal's structure and ground state.", "Nearly all the compounds of Ra from which the hull is built are copies of like elements' compounds, so a missing competing phase is likelier than usual.", "Without spin–orbit coupling, the gap in r²SCAN+rVV10 of a halide of Tl or Pb is typically about 10% too narrow.", "With spin–orbit coupling a gap in r²SCAN+rVV10 is usually too narrow, so it needn't be nearer the real one than the gap without."], "values": {"filled_shells": {"Pb 6s": {"electrons_per_atom": 2.0, "centre_eV": -6.45, "lower_mark_eV": -7.6, "upper_mark_eV": -0.5}, "Pb 6p": {"electrons_per_atom": 1.4, "centre_eV": null, "lower_mark_eV": null, "upper_mark_eV": -1.7}, "Br 4p": {"electrons_per_atom": 5.4, "centre_eV": -1.62, "lower_mark_eV": -3.0, "upper_mark_eV": -0.5}}, "shares_within_0.3_eV_of_the_valence_band_top_percent": {"Br 4p": 80, "Pb 6s": 17, "Ra 6d": 2, "the rest": 1}, "shares_within_0.3_eV_of_the_conduction_band_bottom_percent": {"Pb 6p": 85, "Br 4p": 4, "the rest": 11}, "shares_of_the_highest_filled_state_percent": {"Br 4p": 82, "Pb 6s": 17, "the rest": 1}, "shares_of_the_lowest_empty_state_percent": {"Pb 6p": 86, "Br 4p": 1, "the rest": 12}}, "structure": {"cell": {"a": 7.886, "b": 13.655, "c": 12.409, "beta": 102.24}, "sites": [["Ra", "2a", 0, 0, 0], ["Pb", "2d", 0, 0.5, 0.5], ["Pb", "4g", 0, 0.3334, 0], ["Pb", "4h", 0, 0.1666, 0.5], ["Br", "4i", 0.1232, 0, 0.3663], ["Br", "4i", 0.3129, 0, 0.8626], ["Br", "8j", 0.1236, 0.3328, 0.3725], ["Br", "8j", 0.2252, 0.1794, 0.1372]], "relaxed_in": "r²SCAN+rVV10", "starting_structure": "a guess, made by putting other elements into another crystal's structure, with its cell estimated from like compounds, by learned potentials and a fit to DFT's volumes"}, "ground_state": {"method": "r²SCAN+rVV10", "program": "our DFT code", "energy_above_hull_meV_per_atom": 66, "magnetic_order": "none"}, "notes_on_the_results": {"notes": ["Part of Pb 6p lies far down, among the s bands, which pull its lower mark down to −13.9 eV, and can pull its centre too, which comes out at −3.62 eV, so neither is given as a value."]}, "run_times": {"this_property": ["Our DFT code, r²SCAN+rVV10 single point with density of states, 2 runs (18 atoms, 48 k-points, 405-point k-mesh for the density of states): 37 to 97 s each on 16 vCPUs.", "Of these, the runs added for the analysis of the shells (methods run: r²SCAN+rVV10) used 26 vCPU-minutes.", "Of these, the runs added for the analysis of the band edges (methods run: r²SCAN+rVV10) used 9.9 vCPU-minutes.", "A calculation may also rest on runs that weren't added for it."]}}